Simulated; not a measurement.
{"material": "Pm-3m HoHg(100) on Aea2 Si₂CN₄(100)", "family": "metals on semiconductors and insulators", "design": {"substrate": "Si2CN4", "film": "HoHg", "fit": 1}, "method": "One abrupt interface between two stoichiometric slabs in vacuum, at 0 K, with the film strained to the substrate. Indices are on the axes of each space group's standard setting. Each crystal was relaxed beforehand in r²SCAN+rVV10 in VASP. The learned potential PET-MAD ranked its faces and endings, and with D3 chose the arrangement, and but for magnetic metals and some other magnets set the film's thinning and inner displacements and each slab's far face, which DFT holds as they are. r²SCAN+rVV10 in our DFT code (PAW, 480 eV, dipole correction) relaxed up to 6 Å on each side of the interface, and the same atoms of each slab alone, for up to three pairs of endings. The values are those of the pair with the highest work of separation less the cost of its two cuts, which is the potential's less what the bare slabs gain in DFT. Band edges are those of the unstrained bulk crystals in HSE06, plus any spin–orbit shift from r²SCAN in VASP, lined up by the atoms' potentials in each slab's middle, and followed to the interface along any field there.", "check_against_measurements": {"summary": "The barriers were compared with published measurements on 249 pairs, whatever face was measured and with a pair's two barriers related by its measured gap, and were 0.45 eV off for electrons and 0.53 for holes (root mean square), with the largest misses on wide gaps. Their differences between two substrates under one metal beat predicting none, though for electrons only narrowly without the gaps of over 5 eV, but those between two metals on one substrate didn't: they were 0.44 eV off against 0.38, though 70% of those measured at 0.2 eV or more had the right sign. The works were compared with those of 62 pairs, mostly from liquid drops on ceramics or glass and then raised by 28% (the median by which the solid metals' calculated surface energies exceed their liquids' measured surface tensions), and were 0.76 J/m² too high on average, most of all on nitrides, SiC and diamond, and their differences were worse than predicting none (1.04 against 0.54 J/m²). The dipole is unchecked. Where two metals' barriers were calculated to differ by 0.65 eV or more, the measured difference was typically a third of that, so a ranking of metals is the calculation's, and may not hold in real contacts. The 25 electron barriers that were calculated at 0.6 eV or less, with 1.5 eV or more for holes, were 0.5 eV too low on average. About a fifth of the library was added after this comparison: most of its magnets, ordered alloys and semimetals, every crystal of over 24 atoms, and those with Pr, Nd or a noble gas. Eleven electron barriers with those metals, seven of them Cr's, were then 0.77 eV off, or 0.43 without Cr on BN, which was 2.2 eV too low. Three more were stopped unfinished.", "properties": {"electron barrier": {"bar": "missed, with an error in a change of substrate of 0.63 eV, against a bar of 0.40 and 1.31 for predicting no change", "least_change_taken_as_resolved": "0.65 eV"}, "hole barrier": {"bar": "missed, with an error in a change of substrate of 0.80 eV, against a bar of 0.40 and 1.71 for predicting no change", "least_change_taken_as_resolved": "0.8 eV"}}, "failed": {"a barrier's change between two metals on one substrate": "an error of 0.44 eV, against a bar of 0.40 and 0.38 for predicting no change", "work of separation": "an error in a change of 1.04 J/m², against a bar of 0.45 and 0.54 for predicting no change"}}, "known_limit": "Against measurements of liquid metals on crystals with a gap, this method's works of separation did worse than predicting no change. They are those of ideal, clean faces, and can be many times the measured ones, above all on diamond, SiC and nitrides. Where our DFT code holds a lanthanide's 4f shell in the core, it uses pslibrary's PAW files with an added f projector. That projector was set by agreement with VASP, so a repeat in VASP isn't wholly independent. Our DFT code often warns that a k-mesh, which is shifted off Γ, lacks the crystal's symmetry. For 107 bulk crystals with that warning, the HSE06 gaps were within 0.1 eV of VASP's. Its effect on the slabs is untested.", "warnings": ["The 4f electrons of Ho are held in the core, as for a trivalent atom, by pslibrary's PAW files with an added f projector that was set by agreement with VASP.", "Nothing tests how far the two crystals would react in time, or whether this interface could be grown. Other faces, endings or oxygen contents can give very different values."], "caution": "Some of these results are doubtful; see the notes after them.", "substrate": {"formula": "Si2CN4", "space_group": "Aea2", "lattice_lengths_A": [5.447, 13.937, 4.835], "face": "(100)", "cells_in_the_ending": 1, "outer_planes_before_relaxing": "SiN, CN₂ at 0.7 Å, SiN at 1.3 Å, SiN at 2.8 Å", "on_the_relaxed_bare_face": "each element's outermost atom lies at a depth of 0.0 Å for N, 0.4 Å for C and 0.5 Å for Si", "hse06_gap_eV": 5.77, "r2scan_rvv10_gap_without_spin_orbit_coupling_eV": 4.9, "spin_orbit_coupling_included": false, "bare_ionisation_energy_eV": 7.69, "bare_electron_affinity_eV": 1.92}, "film": {"formula": "HoHg", "space_group": "Pm-3m", "lattice_lengths_A": [3.66, 3.66, 3.66], "face": "(100)", "cells_in_the_ending": 1, "outer_planes_before_relaxing": "Ho, Hg at 1.8 Å", "on_the_relaxed_bare_face": "each element's outermost atom lies at a depth of 0.0 Å for Ho and 1.7 Å for Hg", "note": "The lattice lengths are the unstrained crystal's, and the bare levels the strained film's.", "bare_work_function_eV": 3.44}, "fit": "8 cells of HoHg(100) on 3 of Si₂CN₄(100), with [01-1] along [01-3], in 101.1 Å² and 211 atoms; the film is strained by −0.9% and −4.8% in the plane and +3.9% along its normal", "values": {"electron_barrier_eV": 2.18, "hole_barrier_eV": 3.58, "work_of_separation_J_per_m2": 2.73, "shortest_distance_across_A": 2.29, "interface_dipole_eV": -0.67}, "standard_errors": {}, "definitions": {"electron_barrier_eV": "The substrate's conduction edge less the Fermi level.", "hole_barrier_eV": "The Fermi level less the substrate's valence edge.", "work_of_separation_J_per_m2": "The energy to part the interface into two relaxed slabs, with the film still strained.", "shortest_distance_across_A": "The shortest distance between an atom of the substrate and one of the film.", "interface_dipole_eV": "How far joining raises the film's levels against the substrate's, from where a common vacuum level puts them."}, "search": ["the learned potential PET-MAD, with D3's dispersion, relaxed 32 placings of 2 pairs of endings, and has a work of separation of 2.51 J/m² for this one", "Si₂CN₄ ends, before relaxing and in one cell of its face, in SiN, CN₂ at 0.7 Å, SiN at 1.3 Å, SiN at 2.8 Å", "HoHg ends, before relaxing and in one cell of its face, in Ho, Hg at 1.8 Å", "the potential has no spin, and was given Y in place of Ho"], "other_endings": [], "bonding": "shortest distance across 2.29 Å (Ho–N, the film's atom first); contacts within 1.17 times their covalent radii and 0.7 Å of both atoms' shortest: Ho–N 12.9 per nm² at 2.29–2.64 Å, Ho–C 4.0 per nm² at 2.44–3.08 Å, Ho–Si 5.9 per nm² at 2.71–2.98 Å", "structure": {"cell_A": [[7.253, 6.968, 0.0], [-7.253, 6.968, 0.0], [0.0, 0.0, 46.08]], "symbols": "N Si N C N Si N N Si N C N Si N N Si N C N Si N N Si N C N Si N N Si N C N Si N N Si N C N Si N N Si N C N Si N N Si N C N Si N N Si N C N Si N N Si N C N Si N N Si N C N Si N N Si N C N Si N N Si N C N Si N N Si N C N Si N N Si N C N Si N N Si N C N Si N N Si N C N Si N N Si N C N Si N N Si N C N Si N N Si N C N Si N N Si N C N Si N Hg Ho Hg Ho Hg Ho Hg Ho Hg Ho Hg Ho Hg Ho Hg Ho Hg Ho Hg Ho Hg Ho Hg Ho Hg Ho Hg Ho Hg Ho Hg Ho Hg Ho Hg Ho Hg Ho Hg Ho Hg Ho Hg Ho Hg Ho Hg Ho Hg Ho Hg Ho Hg Ho Hg Ho Hg Ho Hg Ho Hg Ho Hg Ho", "substrate_atoms": 147, "positions_from_the_learned_potential_A": [[1.68, 9.65, 6.69], [0.19, 9.3, 7.18], [-0.53, 7.8, 7.12], [-0.29, 6.6, 7.15], [-4.99, 5.42, 7.18], [2.4, 10.76, 7.71], [-0.75, 10.46, 7.98], [1.68, 10.71, 9.32], [0.0, 11.07, 9.44], [-0.27, 12.73, 9.62], [2.2, 6.93, 9.92], [2.19, 8.1, 10.21], [2.42, 9.76, 10.55], [-0.75, 10.16, 10.71], [1.68, 10.14, 12.06], [0.01, 9.78, 12.21], [-0.27, 8.16, 12.6], [-0.24, 6.97, 12.74], [-5.11, 5.77, 12.88], [2.42, 11.12, 13.27], [-0.74, 10.77, 13.42], [1.68, 10.77, 14.78], [0.01, 11.12, 14.94], [-0.27, 12.74, 15.32], [2.18, 6.97, 15.46], [2.14, 8.16, 15.6], [2.42, 9.78, 15.99], [-0.74, 10.14, 16.14], [1.68, 10.14, 17.51], [0.01, 9.78, 17.66], [-0.27, 8.16, 18.05], [-0.24, 6.97, 18.19], [-5.11, 5.77, 18.33], [2.42, 11.12, 18.71], [-0.74, 10.77, 18.87], [1.7, 10.76, 20.25], [0.03, 11.16, 20.35], [-0.24, 12.79, 20.76], [2.21, 7.02, 21.02], [2.13, 8.17, 21.39], [2.43, 9.83, 21.5], [-0.71, 10.18, 21.58], [1.67, 10.32, 23.02], [-0.02, 10.03, 23.12], [-0.25, 8.43, 23.83], [-0.18, 7.21, 23.85], [-4.82, 6.21, 22.73], [-4.95, 4.8, 23.82], [-0.78, 10.97, 24.32], [-3.15, 9.65, 6.69], [-4.64, 9.3, 7.18], [-5.37, 7.8, 7.12], [-5.12, 6.6, 7.15], [4.68, 5.42, 7.18], [-2.44, 10.76, 7.71], [1.66, 3.5, 7.98], [-3.16, 10.71, 9.32], [2.42, 4.1, 9.44], [2.15, 5.76, 9.62], [-2.63, 6.93, 9.92], [-2.65, 8.1, 10.21], [-2.41, 9.76, 10.55], [1.67, 3.19, 10.71], [-3.15, 10.14, 12.06], [2.42, 2.82, 12.21], [-5.11, 8.16, 12.6], [-5.08, 6.97, 12.74], [4.56, 5.77, 12.88], [-2.41, 11.12, 13.27], [1.68, 3.8, 13.42], [-3.15, 10.77, 14.78], [2.42, 4.15, 14.94], [2.14, 5.77, 15.32], [-2.66, 6.97, 15.46], [-2.69, 8.16, 15.6], [-2.41, 9.78, 15.99], [1.68, 3.17, 16.14], [-3.15, 10.14, 17.51], [2.42, 2.82, 17.66], [-5.11, 8.16, 18.05], [-5.08, 6.97, 18.19], [4.56, 5.77, 18.33], [-2.41, 11.12, 18.71], [1.68, 3.8, 18.87], [-3.17, 10.75, 20.2], [2.43, 4.22, 20.33], [2.23, 5.86, 20.7], [-2.59, 7.01, 20.98], [-2.65, 8.18, 21.31], [-2.39, 9.85, 21.43], [1.64, 3.3, 21.57], [-3.14, 10.51, 22.84], [2.46, 3.17, 23.03], [-4.88, 8.48, 23.62], [-4.84, 7.35, 23.11], [4.61, 6.11, 24.41], [-2.46, 11.32, 24.21], [1.81, 4.04, 24.34], [-0.73, 2.68, 6.69], [-2.22, 2.33, 7.18], [4.3, 7.8, 7.12], [4.55, 6.6, 7.15], [-0.15, 5.42, 7.18], [-0.02, 3.79, 7.71], [-3.17, 3.5, 7.98], [-0.74, 3.74, 9.32], [-2.42, 4.1, 9.44], [-2.69, 5.76, 9.62], [7.04, 6.93, 9.92], [-0.23, 1.13, 10.21], [0.0, 2.79, 10.55], [-3.16, 3.19, 10.71], [-0.74, 3.17, 12.06], [-2.41, 2.82, 12.21], [4.56, 8.16, 12.6], [4.59, 6.97, 12.74], [-0.27, 5.77, 12.88], [0.01, 4.15, 13.27], [-3.15, 3.8, 13.42], [-0.74, 3.8, 14.78], [-2.41, 4.15, 14.94], [-2.69, 5.77, 15.32], [7.01, 6.97, 15.46], [-0.27, 1.2, 15.6], [0.01, 2.82, 15.99], [-3.15, 3.17, 16.14], [-0.74, 3.17, 17.51], [-2.41, 2.82, 17.66], [4.56, 8.16, 18.05], [4.59, 6.97, 18.19], [-0.27, 5.77, 18.33], [0.01, 4.15, 18.71], [-3.15, 3.8, 18.87], [-0.75, 3.77, 20.24], [-2.42, 4.18, 20.38], [-2.58, 5.84, 20.72], [7.05, 7.0, 21.02], [-0.22, 1.2, 21.33], [-0.03, 2.87, 21.5], [-3.15, 3.23, 21.68], [-0.76, 3.36, 23.04], [-2.49, 3.13, 23.29], [4.54, 8.56, 24.22], [5.21, 7.36, 24.54], [-0.18, 6.01, 24.01], [0.09, 4.26, 24.28], [-3.37, 4.22, 24.35], [-6.31, 7.44, 39.39], [-0.87, 2.21, 37.62], [-6.31, 7.45, 35.69], [-0.87, 2.21, 33.73], [-6.31, 7.44, 31.83], [-0.82, 2.15, 29.92], [-6.23, 7.51, 27.82], [-1.04, 2.16, 25.96], [-2.68, 10.92, 39.39], [2.76, 5.69, 37.62], [-2.68, 10.93, 35.69], [2.75, 5.7, 33.73], [-2.69, 10.92, 31.83], [2.69, 5.74, 29.85], [-2.73, 11.02, 27.93], [2.83, 5.63, 25.82], [0.94, 10.92, 39.39], [-0.87, 12.66, 37.62], [0.95, 10.93, 35.69], [-0.87, 12.67, 33.73], [0.94, 10.92, 31.83], [-0.85, 12.65, 29.72], [1.0, 10.85, 27.86], [-0.46, 12.82, 25.67], [-2.68, 3.95, 39.39], [-4.5, 5.69, 37.62], [-2.68, 3.96, 35.69], [-4.5, 5.7, 33.73], [-2.69, 3.96, 31.83], [-4.5, 5.71, 29.92], [-2.66, 3.72, 28.05], [-4.21, 5.52, 26.35], [-2.68, 7.44, 39.39], [-4.5, 9.18, 37.62], [-2.68, 7.45, 35.69], [-4.5, 9.18, 33.73], [-2.69, 7.44, 31.83], [-4.46, 9.2, 29.92], [-2.77, 7.66, 27.85], [-4.63, 9.23, 25.89], [0.94, 7.44, 39.39], [-0.87, 9.18, 37.62], [0.95, 7.45, 35.69], [-0.87, 9.18, 33.73], [0.94, 7.44, 31.83], [-0.84, 9.16, 29.86], [1.14, 7.6, 27.6], [-0.98, 9.36, 26.04], [4.57, 7.44, 39.39], [2.76, 9.18, 37.62], [4.57, 7.45, 35.69], [2.75, 9.18, 33.73], [4.57, 7.44, 31.83], [2.72, 9.17, 29.91], [4.45, 7.49, 27.91], [2.77, 9.28, 25.51], [0.94, 3.95, 39.39], [-0.87, 5.69, 37.62], [0.95, 3.96, 35.69], [-0.87, 5.7, 33.73], [0.94, 3.96, 31.83], [-0.91, 5.71, 29.92], [0.96, 3.92, 28.04], [-0.9, 5.73, 26.42]], "relaxed_positions_A": [[1.68, 9.65, 6.69], [0.19, 9.3, 7.18], [-0.53, 7.8, 7.12], [-0.29, 6.6, 7.15], [-4.99, 5.42, 7.18], [2.4, 10.76, 7.71], [-0.75, 10.46, 7.98], [1.68, 10.71, 9.32], [0.0, 11.07, 9.44], [-0.27, 12.73, 9.62], [2.2, 6.93, 9.92], [2.19, 8.1, 10.21], [2.42, 9.76, 10.55], [-0.75, 10.16, 10.71], [1.68, 10.14, 12.06], [0.01, 9.78, 12.21], [-0.27, 8.16, 12.6], [-0.24, 6.97, 12.74], [-5.11, 5.77, 12.88], [2.42, 11.12, 13.27], [-0.74, 10.77, 13.42], [1.68, 10.77, 14.78], [0.01, 11.12, 14.94], [-0.27, 12.74, 15.32], [2.18, 6.97, 15.46], [2.14, 8.16, 15.6], [2.42, 9.78, 15.99], [-0.74, 10.14, 16.14], [1.68, 10.14, 17.51], [0.01, 9.78, 17.66], [-0.27, 8.16, 18.05], [-0.24, 6.97, 18.19], [-5.11, 5.77, 18.33], [2.42, 11.12, 18.71], [-0.74, 10.77, 18.87], [1.69, 10.76, 20.23], [0.02, 11.16, 20.37], [-0.26, 12.8, 20.74], [2.21, 7.02, 20.97], [2.15, 8.18, 21.29], [2.43, 9.84, 21.5], [-0.73, 10.16, 21.56], [1.62, 10.32, 22.95], [-0.04, 9.97, 23.12], [-0.3, 8.38, 23.8], [-0.19, 7.16, 23.82], [-4.84, 6.17, 22.79], [-5.02, 4.72, 23.87], [-0.76, 10.89, 24.34], [-3.15, 9.65, 6.69], [-4.64, 9.3, 7.18], [-5.37, 7.8, 7.12], [-5.12, 6.6, 7.15], [4.68, 5.42, 7.18], [-2.44, 10.76, 7.71], [1.66, 3.5, 7.98], [-3.16, 10.71, 9.32], [2.42, 4.1, 9.44], [2.15, 5.76, 9.62], [-2.63, 6.93, 9.92], [-2.65, 8.1, 10.21], [-2.41, 9.76, 10.55], [1.67, 3.19, 10.71], [-3.15, 10.14, 12.06], [2.42, 2.82, 12.21], [-5.11, 8.16, 12.6], [-5.08, 6.97, 12.74], [4.56, 5.77, 12.88], [-2.41, 11.12, 13.27], [1.68, 3.8, 13.42], [-3.15, 10.77, 14.78], [2.42, 4.15, 14.94], [2.14, 5.77, 15.32], [-2.66, 6.97, 15.46], [-2.69, 8.16, 15.6], [-2.41, 9.78, 15.99], [1.68, 3.17, 16.14], [-3.15, 10.14, 17.51], [2.42, 2.82, 17.66], [-5.11, 8.16, 18.05], [-5.08, 6.97, 18.19], [4.56, 5.77, 18.33], [-2.41, 11.12, 18.71], [1.68, 3.8, 18.87], [-3.17, 10.76, 20.2], [2.42, 4.21, 20.35], [2.21, 5.86, 20.67], [-2.61, 7.02, 20.96], [-2.69, 8.19, 21.26], [-2.41, 9.86, 21.44], [1.64, 3.29, 21.59], [-3.14, 10.48, 22.86], [2.46, 3.14, 23.08], [-4.87, 8.45, 23.65], [-4.83, 7.32, 23.15], [4.79, 6.08, 24.41], [-2.45, 11.28, 24.27], [1.81, 3.97, 24.4], [-0.73, 2.68, 6.69], [-2.22, 2.33, 7.18], [4.3, 7.8, 7.12], [4.55, 6.6, 7.15], [-0.15, 5.42, 7.18], [-0.02, 3.79, 7.71], [-3.17, 3.5, 7.98], [-0.74, 3.74, 9.32], [-2.42, 4.1, 9.44], [-2.69, 5.76, 9.62], [7.04, 6.93, 9.92], [-0.23, 1.13, 10.21], [0.0, 2.79, 10.55], [-3.16, 3.19, 10.71], [-0.74, 3.17, 12.06], [-2.41, 2.82, 12.21], [4.56, 8.16, 12.6], [4.59, 6.97, 12.74], [-0.27, 5.77, 12.88], [0.01, 4.15, 13.27], [-3.15, 3.8, 13.42], [-0.74, 3.8, 14.78], [-2.41, 4.15, 14.94], [-2.69, 5.77, 15.32], [7.01, 6.97, 15.46], [-0.27, 1.2, 15.6], [0.01, 2.82, 15.99], [-3.15, 3.17, 16.14], [-0.74, 3.17, 17.51], [-2.41, 2.82, 17.66], [4.56, 8.16, 18.05], [4.59, 6.97, 18.19], [-0.27, 5.77, 18.33], [0.01, 4.15, 18.71], [-3.15, 3.8, 18.87], [-0.75, 3.77, 20.23], [-2.42, 4.17, 20.41], [-2.59, 5.84, 20.69], [7.04, 7.0, 21.01], [-0.22, 1.2, 21.3], [-0.03, 2.89, 21.52], [-3.14, 3.24, 21.7], [-0.76, 3.36, 23.03], [-2.48, 3.09, 23.36], [4.63, 8.58, 24.31], [5.21, 7.36, 24.74], [-0.11, 5.96, 23.93], [0.09, 4.21, 24.31], [-3.42, 4.17, 24.38], [-6.19, 7.41, 39.25], [-0.75, 2.19, 37.48], [-6.19, 7.42, 35.55], [-0.75, 2.19, 33.59], [-6.19, 7.42, 31.69], [-0.69, 2.12, 29.86], [-6.05, 7.45, 27.78], [-0.92, 2.08, 26.1], [-2.56, 10.9, 39.25], [2.88, 5.67, 37.48], [-2.56, 10.91, 35.55], [2.87, 5.68, 33.59], [-2.57, 10.9, 31.69], [2.81, 5.7, 29.82], [-2.59, 10.91, 28.02], [3.04, 5.62, 25.93], [1.06, 10.9, 39.25], [-0.75, 12.64, 37.48], [1.07, 10.91, 35.55], [-0.75, 12.64, 33.59], [1.06, 10.9, 31.69], [-0.74, 12.65, 29.62], [1.1, 10.86, 27.85], [-0.33, 12.76, 25.61], [-2.56, 3.93, 39.25], [-4.38, 5.67, 37.48], [-2.56, 3.94, 35.55], [-4.38, 5.68, 33.59], [-2.57, 3.93, 31.69], [-4.38, 5.72, 29.85], [-2.53, 3.77, 28.1], [-4.08, 5.5, 26.3], [-2.56, 7.41, 39.25], [-4.38, 9.16, 37.48], [-2.56, 7.42, 35.55], [-4.38, 9.16, 33.59], [-2.57, 7.42, 31.69], [-4.34, 9.16, 29.88], [-2.7, 7.66, 27.78], [-4.54, 9.26, 25.93], [1.06, 7.41, 39.25], [-0.75, 9.16, 37.48], [1.07, 7.42, 35.55], [-0.75, 9.16, 33.59], [1.06, 7.42, 31.69], [-0.73, 9.12, 29.8], [1.22, 7.54, 27.65], [-0.82, 9.31, 26.06], [4.69, 7.41, 39.25], [2.88, 9.16, 37.48], [4.69, 7.42, 35.55], [2.87, 9.16, 33.59], [4.69, 7.42, 31.69], [2.82, 9.15, 29.86], [4.53, 7.46, 27.95], [3.0, 9.21, 25.8], [1.06, 3.93, 39.25], [-0.75, 5.67, 37.48], [1.07, 3.94, 35.55], [-0.75, 5.68, 33.59], [1.06, 3.93, 31.69], [-0.78, 5.7, 29.88], [1.09, 3.89, 28.05], [-0.75, 5.7, 26.48]], "largest_force_eV_per_A": 0.223}, "notes_on_the_results": {"warnings": ["The joined cell has rearranged, moving an atom of C in Si₂CN₄ by 1.3 Å, and another search could end elsewhere."]}, "run_times": ["structure search with the learned potential PET-MAD and D3 (211 atoms): 724 s on 16 vCPUs (AMD EPYC).", "r²SCAN+rVV10 potentials and edges of a bulk crystal in our DFT code (14 atoms): 5 s on 16 vCPUs (AMD EPYC).", "HSE06 band edges of a bulk crystal in our DFT code (14 atoms): 16 s on 16 vCPUs (AMD EPYC).", "r²SCAN+rVV10 relaxation of a slab in our DFT code, 3 runs (64 to 211 atoms): 98 to 1,201 s each on 16 vCPUs (AMD EPYC).", "r²SCAN+rVV10 single point of a slab in our DFT code (211 atoms): 382 s on 60 vCPUs (Intel Xeon).", "r²SCAN+rVV10 single point of a slab in our DFT code, 2 runs (64 to 147 atoms): 105 to 133 s each on 16 vCPUs (AMD EPYC)."]}